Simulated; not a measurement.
{"series": "Ordered monolayers: R = butyl; bare GaN(10-10); 3.04 molecules per nm²", "what_changes": "the head", "about": "These values are gathered from the members' own records, and the series may have further members that aren't given here. A pair of members is compared in the methods that have both. The methods disagree on it if two put it in opposite orders, each by more than any stated margin, and it's otherwise too close to tell if one is within that margin. Signs are counted likewise. A percentage is null where the mean size is within the margin. Agreement between methods doesn't show that they're right.", "quantities": [{"quantity": "the energy of the equation, per molecule, in eV", "methods_and_checks": ["Plane-wave PAW DFT in VASP 6.6.1, at 0 K with no vibrations. rev-vdW-DF2 relaxed the structures, and r²SCAN+rVV10, optB88-vdW and BEEF-vdW are single points on those. These calculations missed our marks against measured monolayers, as their changes of work function are off by 69 to 87%, mostly too negative, and their energies are unchecked. A second, harder search of 55 random layers found a packing over 0.1 eV lower for 3 of them, by up to 0.3 eV (16%). It moved their changes of work function, which depend strongly on the packing, by about 0.14 eV (12%) on average, and by up to 1.6 eV."], "members": [{"member": "R–COOH → RCOO* + H*", "rev-vdW-DF2": -3.69, "r²SCAN+rVV10": -4.02, "optB88-vdW": -3.97, "BEEF-vdW": -3.38}, {"member": "R–OH → RO* + H*", "rev-vdW-DF2": -2.82, "r²SCAN+rVV10": -3.04, "optB88-vdW": -3.04, "BEEF-vdW": -2.57}, {"member": "R–PO(OH)₂ → RPO₃H* + H*", "note": "Protons moved as it relaxed. In each cell the molecules have given 2 to the face, where by the equation they give 1. The values are of the relaxed structure.", "rev-vdW-DF2": -5.43, "r²SCAN+rVV10": -5.87, "optB88-vdW": -5.72, "BEEF-vdW": -5.05}, {"member": "R–SH → RS* + H*", "rev-vdW-DF2": -3.0, "r²SCAN+rVV10": -3.25, "optB88-vdW": -3.19, "BEEF-vdW": -2.65}, {"member": "R–SO₃H → RSO₃* + H*", "rev-vdW-DF2": -4.1, "r²SCAN+rVV10": -4.47, "optB88-vdW": -4.39, "BEEF-vdW": -3.79}], "agreement": {"margin": 0.1, "all methods": {"on_each_member's_sign": {"agree": 5, "disagree": 0}, "on_each_pair's_order": {"agree": 9, "disagree": 0, "too_close_to_tell": 1}}, "r²SCAN+rVV10 against rev-vdW-DF2": {"on_each_member's_sign": {"agree": 5, "disagree": 0}, "on_each_pair's_order": {"agree": 10, "disagree": 0}, "mean_difference": -0.322, "mean_absolute_difference_as_percent_of_the_mean_size": 8.5, "mean_absolute_difference_in_changes_between_members_as_percent_of_their_mean_size": 8.9}, "optB88-vdW against rev-vdW-DF2": {"on_each_member's_sign": {"agree": 5, "disagree": 0}, "on_each_pair's_order": {"agree": 10, "disagree": 0}, "mean_difference": -0.254, "mean_absolute_difference_as_percent_of_the_mean_size": 6.7, "mean_absolute_difference_in_changes_between_members_as_percent_of_their_mean_size": 4.3}, "BEEF-vdW against rev-vdW-DF2": {"on_each_member's_sign": {"agree": 5, "disagree": 0}, "on_each_pair's_order": {"agree": 9, "disagree": 0, "too_close_to_tell": 1}, "mean_difference": 0.32, "mean_absolute_difference_as_percent_of_the_mean_size": 8.4, "mean_absolute_difference_in_changes_between_members_as_percent_of_their_mean_size": 4.7}}}, {"quantity": "the change of work function, in eV", "methods_and_checks": ["Plane-wave PAW DFT in VASP 6.6.1, at 0 K with no vibrations. rev-vdW-DF2 relaxed the structures, and r²SCAN+rVV10, optB88-vdW and BEEF-vdW are single points on those. These calculations missed our marks against measured monolayers, as their changes of work function are off by 69 to 87%, mostly too negative, and their energies are unchecked. A second, harder search of 55 random layers found a packing over 0.1 eV lower for 3 of them, by up to 0.3 eV (16%). It moved their changes of work function, which depend strongly on the packing, by about 0.14 eV (12%) on average, and by up to 1.6 eV."], "members": [{"member": "R–COOH → RCOO* + H*", "rev-vdW-DF2": -1.37, "r²SCAN+rVV10": -1.34, "optB88-vdW": -1.36, "BEEF-vdW": -1.3}, {"member": "R–OH → RO* + H*", "rev-vdW-DF2": -0.36, "r²SCAN+rVV10": -0.3, "optB88-vdW": -0.34, "BEEF-vdW": -0.23}, {"member": "R–PO(OH)₂ → RPO₃H* + H*", "note": "Protons moved as it relaxed. In each cell the molecules have given 2 to the face, where by the equation they give 1. The values are of the relaxed structure.", "rev-vdW-DF2": 0.44, "r²SCAN+rVV10": 0.57, "optB88-vdW": 0.46, "BEEF-vdW": 0.62}, {"member": "R–SH → RS* + H*", "rev-vdW-DF2": -0.29, "r²SCAN+rVV10": -0.21, "optB88-vdW": -0.27, "BEEF-vdW": -0.17}, {"member": "R–SO₃H → RSO₃* + H*", "rev-vdW-DF2": -0.23, "r²SCAN+rVV10": -0.17, "optB88-vdW": -0.22, "BEEF-vdW": -0.13}], "agreement": {"margin": 0.3, "all methods": {"on_each_member's_sign": {"agree": 2, "disagree": 0, "too_close_to_tell": 3}, "on_each_pair's_order": {"agree": 7, "disagree": 0, "too_close_to_tell": 3}}, "r²SCAN+rVV10 against rev-vdW-DF2": {"on_each_member's_sign": {"agree": 2, "disagree": 0, "too_close_to_tell": 3}, "on_each_pair's_order": {"agree": 7, "disagree": 0, "too_close_to_tell": 3}, "mean_difference": 0.072, "mean_absolute_difference_as_percent_of_the_mean_size": 13.4, "mean_absolute_difference_in_changes_between_members_as_percent_of_their_mean_size": 5.9}, "optB88-vdW against rev-vdW-DF2": {"on_each_member's_sign": {"agree": 3, "disagree": 0, "too_close_to_tell": 2}, "on_each_pair's_order": {"agree": 7, "disagree": 0, "too_close_to_tell": 3}, "mean_difference": 0.016, "mean_absolute_difference_as_percent_of_the_mean_size": 3.0, "mean_absolute_difference_in_changes_between_members_as_percent_of_their_mean_size": 0.8}, "BEEF-vdW against rev-vdW-DF2": {"on_each_member's_sign": {"agree": 2, "disagree": 0, "too_close_to_tell": 3}, "on_each_pair's_order": {"agree": 7, "disagree": 0, "too_close_to_tell": 3}, "mean_difference": 0.12, "mean_absolute_difference_as_percent_of_the_mean_size": 22.3, "mean_absolute_difference_in_changes_between_members_as_percent_of_their_mean_size": 6.7}}}]}